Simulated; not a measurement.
{"formula": "Ca8AuSb5", "space_group": "I-4", "property": "effective masses", "method": {"name": "r²SCAN+rVV10 without spin–orbit coupling or phonons, as the bare bands' conductivity masses, averaged over each edge's carriers at 300 K", "program": "The DFT code and BoltzTraP2 26.3.1", "known_error": "In our tests against HSE06 with spin–orbit coupling, r²SCAN's mean masses were 8% off for the electrons of 12 semiconductors and 13% off for the holes of nine, which were mostly too light."}, "notes": ["A carrier's mass is the harmonic mean over directions.", "The distance to the next band is the least at one k-point, among the states within 0.1 eV of the edge.", "Spin–orbit coupling on its heavy atoms can change the masses markedly.", "Spin–orbit coupling splits a degenerate valence top, and can make the holes' density-of-states mass lighter.", "Coordinates of k are in the reciprocal axes of the conventional cell.", "The remaining notes are on the crystal's structure and ground state.", "Without spin–orbit coupling, a narrow gap in r²SCAN+rVV10 of a compound of Sb, Te, Hg or Tl can be too wide as well as too narrow.", "With spin–orbit coupling a gap in r²SCAN+rVV10 is usually too narrow, so it needn't be nearer the real one than the gap without."], "structure": {"cell": {"a": 9.39, "c": 9.395}, "sites": [["Ca", "8g", 0.0724, 0.329, 0.9525], ["Ca", "8g", 0.077, 0.1813, 0.3133], ["Au", "2a", 0, 0, 0], ["Sb", "2c", 0, 0.5, 0.25], ["Sb", "8g", 0.1317, 0.2506, 0.6328]], "relaxed_in": "r²SCAN+rVV10", "starting_structure": "a guess, made by putting other elements into another crystal's structure, and relaxing or resizing it with learned potentials"}, "values": {"electron_mass_mₑ": 1.5, "electron_masses_by_direction_mₑ": {"in the ab plane": 1.3, "along c": 2.1}, "electron_density_of_states_mass_mₑ": 5.4, "effective_density_of_conduction_states_at_300_K_per_cm3": 3.2e+20, "conduction_bottom_at": "near k = (0.58, 0.02, 0.23)", "distance_to_the_next_conduction_band_eV": 0.16, "hole_mass_mₑ": 0.89, "hole_masses_by_direction_mₑ": {"in the ab plane": 0.85, "along c": 0.98}, "hole_density_of_states_mass_mₑ": 2.1, "effective_density_of_valence_states_at_300_K_per_cm3": 7.7e+19, "valence_top_at": "Γ", "distance_to_the_next_valence_band_eV": 0.0}, "ground_state": {"method": "r²SCAN+rVV10", "program": "dft", "energy_above_hull_meV_per_atom": 22, "magnetic_order": "none"}, "notes_on_the_results": {"notes": ["Two bands meet at the valence top, to within 5 meV."]}, "run_times": {"this_property": ["r²SCAN+rVV10 single point with band energies, 6 runs (14 atoms, 4×4×4 k-mesh): from 12 s (bands at 21 k-points) to 68 s (bands at 320 k-points) on 16 vCPUs (AMD EPYC), summing to 3.5 min.", "r²SCAN+rVV10 single point with band energies (14 atoms, 4×4×4 k-mesh, bands at 1 k-point): 23 s on 4 vCPUs (AMD EPYC).", "BoltzTraP2, band interpolation and Boltzmann transport (14 atoms, 6 bands, 613 irreducible k-points): 10 s on 4 vCPUs (Intel Xeon).", "Together these used 58 vCPU-minutes."]}}